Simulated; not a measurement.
{"formula": "Ag2ZnF8", "space_group": "P2_1/c", "property": "Bader charges", "method": {"name": "r²SCAN, with Bader's analysis of the density", "program": "our DFT code", "known_error": "In our tests on over 100 crystals, our DFT code's and VASP's mean charges of an element differed by 0.01 e in the median, and by about 0.3 e at most, in perchlorates, where our DFT code's match a calculation with all the electrons."}, "notes": ["A Bader charge is not an oxidation state: in a salt it's usually smaller, and in an alloy it also counts how the atoms share the space.", "Our own script averages the atoms' charges, and gives any maximum of the density on a bond between two like atoms of a non-metal or metalloid to those atoms.", "The remaining notes are on the crystal's structure and ground state.", "In our tests on oxides and fluorides of Cu or Ag that is beyond divalent, the gap in r²SCAN was typically 45 to 65% narrower than HSE06's, which may itself be too wide."], "structure": {"cell": {"a": 5.497, "b": 5.165, "c": 10.981, "beta": 108.86}, "sites": [["Ag", "4e", 0.359, 0.2246, 0.3254], ["Zn", "2a", 0, 0, 0], ["F", "4e", 0.0577, 0.1423, 0.1795], ["F", "4e", 0.1582, 0.1997, 0.4419], ["F", "4e", 0.3353, 0.6925, 0.5319], ["F", "4e", 0.4421, 0.7347, 0.2881]], "relaxed_in": "r²SCAN", "starting_structure": "a guess, made by putting other elements into another crystal's structure, and relaxing or resizing it with learned potentials"}, "values": {"mean_charges_e": {"Ag": 1.56, "Zn": 1.58, "F": -0.59}, "mean_basin_volumes_Å3": {"Ag": 14.2, "Zn": 8.4, "F": 13.8}}, "ground_state": {"method": "r²SCAN", "program": "our DFT code", "energy_above_hull_meV_per_atom": 0, "magnetic_order": "none"}, "run_times": {"this_property": ["Our DFT code, r²SCAN single point with Bader charges (22 atoms, 140 k-points): 13 s on 16 vCPUs (AMD EPYC)."]}}